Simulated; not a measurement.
{"series": "Pairs of Ga on a site of Sn with a defect on a site of Sn in rutile SnO2, at the charge -1", "what_changes": "the partner", "about": "These values are gathered from the members' own records, and the series may have further members that aren't given here. A pair of members is compared in the methods that have both. The methods disagree on it if two put it in opposite orders, each by more than any stated margin, and it's otherwise too close to tell if one is within that margin. Signs are counted likewise. A percentage is null where the mean size is within the margin. Agreement between methods doesn't show that they're right.", "quantities": [{"quantity": "the relaxation volume with the Fermi level tied to the valence band's edge, in Å³", "methods_and_checks": ["Plane-wave PAW DFT, from supercells' stresses, with each method on its own lattice. Against measurements, and as a share of their mean size, HSE06 missed the volumes of 12 dopants in Si, Ge, GaAs and diamond by 20% on average, the pressure shifts of 16 levels in Si, Ge, GaAs and InP by 19%, and the traceless dipoles of 6 defects in Si and diamond by 26%, with every clear sign right. Most of those levels' shifts are largely the band's own. No other host was checked, and so no oxide or nitride."], "members": [{"member": "Al on a site of Sn", "HSE06": -10.7, "DD-r²SCAN": -10.5, "r²SCAN": -11.8}, {"member": "Ga on a site of Sn", "HSE06": -7.1, "DD-r²SCAN": -7.2, "r²SCAN": -8.2}, {"member": "In on a site of Sn", "HSE06": 1.3, "DD-r²SCAN": 1.2, "r²SCAN": 0.3}], "agreement": {"margin": 0.7, "all methods": {"on_each_member's_sign": {"agree": 2, "disagree": 0, "too_close_to_tell": 1}, "on_each_pair's_order": {"agree": 3, "disagree": 0}}, "DD-r²SCAN against HSE06": {"on_each_member's_sign": {"agree": 3, "disagree": 0}, "on_each_pair's_order": {"agree": 3, "disagree": 0}, "mean_difference": 0.0, "mean_absolute_difference_as_percent_of_the_mean_size": 2.1, "mean_absolute_difference_in_changes_between_members_as_percent_of_their_mean_size": 2.5}, "r²SCAN against HSE06": {"on_each_member's_sign": {"agree": 2, "disagree": 0, "too_close_to_tell": 1}, "on_each_pair's_order": {"agree": 3, "disagree": 0}, "mean_difference": -1.07, "mean_absolute_difference_as_percent_of_the_mean_size": 16.8, "mean_absolute_difference_in_changes_between_members_as_percent_of_their_mean_size": 0.8}}}]}